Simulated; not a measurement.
{"film": "amorphous In–Ga–Zn oxide (In:Ga:Zn = 3:1:2)", "defect": "an added H₂ molecule", "series": "H₂ molecules in amorphous In–Ga–Zn oxide (In:Ga:Zn = 3:1:2), from site to site", "method": "Plane-wave PAW DFT in our DFT code, at the one k-point (¼, ¼, ¼) and at the film's own fixed lattice. r²SCAN found the structures, with the middle of a smooth cutoff at 330 eV in the searches and then at 540 eV. HSE06, DD-PBE0 and HISS are single points at those structures, at 510 eV. DD-PBE0 has 1/ε∞ = 0.26 of exact exchange, by the film's calculated ε∞, and HISS is a double range-separated hybrid. An even number of electrons was relaxed without spin, and then tested for a lower magnetic state in r²SCAN, but in the hybrids only at saddles with a narrow gap. \"HSE06, relaxed\" is no single point, but has each structure converged again in HSE06. At each charge DFT relaxed starting structures about the site, and for a full shell that stayed there a learned potential proposed more. The lowest form at the site was taken, which needn't be the lowest in the cell. Where hops were searched, it then settled, step by step, into any lower minimum that it reaches with its electrons kept, either over less than 0.2 eV or, if that minimum is no hop away, by a way no higher than its lowest hop. Values are for the settled form unless they say otherwise. Only intact H₂ was searched, and a split pair may lie lower. Its turning is treated as a harmonic vibration, which is crude in a wide void. A hop moves an O or H by over 1.5 Å to another site, or changes what an H is bonded to. It keeps any trapped electrons at every minimum and saddle on its way, and in r²SCAN has a barrier back of at least 0.15 eV. Its barrier is r²SCAN's highest saddle over the start, with no zero-point energy or correction for images. Where it has several, those within 0.1 eV of that one were tested too, and some lower ones, as where its prefactor is large. Its rate adds the waiting time over any of them that lengthens the wait by a quarter or more in some method. An untested one may still be the slowest. A rate is along that one way, and counts no time in any minimum but the start. A hop's end may fall further. A single hop may be undone, so these aren't the activation energies of diffusion. Climbing-image nudged elastic bands (NEBs) ran towards the likeliest neighbouring minima. A saddle was sought at each hump, and any that converged was relaxed down both sides, until saddles, or NEBs with no hump, joined the two ends, or a few rounds had run. The lowest hops found are given, with each sort of end in turn. Rates are from harmonic transition-state theory with quantum modes and no thermal expansion, times Skodje and Truhlar's tunnelling factor for a parabolic barrier. A prefactor is one saddle's rate divided by exp(−barrier/kT), so it includes the zero-point energy, which the barrier leaves out. Every method's rate has r²SCAN's prefactor, in which any other mode within 15 cm⁻¹ of zero counts as 15. The modes are the whole cell's, at the lower cutoff. Structures and charges are r²SCAN's. In, Ga and Zn count as bonded to O within 2.65, 2.35 and 2.5 Å, and to H within 2.45, 2.2 and 2.25. A bond to O is broken or made if it passes that by 0.15 Å on both sides. Coordinates are in Å from the O, the vacant site, the H or the middle of two H.", "film's_making": "The film is modelled by 7 cubic, periodic and stoichiometric cells of 168 atoms, with no surface and no hydrogen of their own. A learned potential cooled each from a melt, at 10 K/ps from 1,900 to 700 K, at no pressure. 1 more of this film's cells was dropped for beginning to crystallise. r²SCAN relaxed the cells to zero pressure, though a cube keeps a shear stress of about 1 GPa, and aged them: it put a vacancy (neutral, and +2) or a proton at each O, or a hydride beside each metal atom, relaxed, undid that and relaxed again, and kept any form that was over 0.04 eV lower with no O–O or metal–metal bond. A wider search can still find lower ones. A sputtered or ALD film isn't made so, and its structure may differ.", "known_errors": "At 34 sites r²SCAN's search was repeated with twice the effort and another seed. Of their 50 lowest barriers, 37 stayed within 0.05 eV. The rest moved by a median of 24%, and three several-fold, mostly as the defect began in another form. At the full cutoff and with opposite finite differences, 12 hops' r²SCAN prefactors moved by 0.08 of a decade (root mean square; 20%), but the harmonic approximation itself wasn't tested. Converged again in cells eight times as large, in r²SCAN at the lower cutoff, 61 barriers moved by 0.10 eV (root mean square; 12% of their mean), and most where the defect rearranges the film widely. Nine more had saddles whose filled level lay over r²SCAN's conduction edge or within 0.3 eV of it, and at least four of those ionised. Even with their electrons kept at the defect, the nine fell by 25% on average (17% in HSE06 at those structures), and two by over 75%. At the same structures, 31 r²SCAN barriers differed in VASP by 0.05 eV (root mean square; 6%). Against the RPA at the same structures, 36 barriers of defects with H were on average 12% lower in r²SCAN, and 7 to 8% in HSE06 and DD-PBE0, while HISS's scattered by 12%. For 24 of bare vacancies, the root mean square difference was 5% in HSE06 and DD-PBE0, 10% in r²SCAN and 14% in HISS.", "lab_check": "We found no measured barrier or rate that is known to be this defect's, so these values are unchecked. Models of films' anneals and transistors' drift that were built on like calculations have missed their tests against measurements.", "cell": {"atoms": "In36 Ga12 Zn24 O96", "side_Å": 12.93, "film's_density_g/cm³": 6.19}, "site": "cell 4, site 153, an O that was chosen beside its cell's widest void", "charges": [{"charge": "0", "start": {"hydrogen_is": "H₂", "hydrogen": [{"nearest_O_Å": 2.349, "its_metals": "In at 2.40 Å (4 O)", "other_H_Å": 0.75, "Bader_charge_e": -0.07}, {"nearest_O_Å": 2.324, "other_H_Å": 0.75, "Bader_charge_e": 0.05}]}, "search": "33 relaxations at neighbouring places, 24 NEBs and 30 saddles", "hops": [{"hop": "from H₂ to one H on metal and a hydroxyl", "saddles_on_the_way": 2, "H_moves_Å": [0.36, 0.94], "film's_change": {"furthest_move": "In by 0.78 Å", "move_over_0.5_Å": "1 In and 1 O", "bonds_broken": "1 In–O", "bonds_made": "1 In–O"}, "saddle": {"its_unstable_mode_moves_most": "H", "hydrogen": [{"nearest_O_Å": 2.229, "its_metals": "In at 1.97 Å (4 O)", "other_H_Å": 0.915, "Bader_charge_e": -0.37}, {"nearest_O_Å": 1.336, "next_O_Å": 2.63, "between_those_O_Å": 3.46, "nearest_O's_metals": "Zn at 1.99 Å (5 O), In at 2.08 Å (6 O), In at 2.12 Å (6 O)", "other_H_Å": 0.915, "Bader_charge_e": 0.37}], "atoms_within_3.5_Å_of_the_moving_H_xyz": "H 0.00 0.00 0.00; H -0.82 0.33 -0.26; O 1.00 -0.55 0.70; In 0.02 0.08 2.47; In -0.96 1.53 -1.81; Zn 0.32 -2.42 0.79; O 0.13 -0.13 -2.63; O 1.82 1.69 -1.01; O -0.89 -2.42 -0.85; O -1.26 1.66 1.97; In 2.78 0.52 0.55; O -0.75 -1.91 2.41; Zn 0.22 -2.06 -2.45; O -3.18 -0.58 0.45; O 1.56 1.67 2.37; Ga -2.64 -1.90 -0.73; Zn 2.19 0.49 -2.48; O -0.98 3.15 -0.59; Zn -2.94 1.08 1.27", "imaginary_wavenumber_cm⁻¹": 588}, "end": {"hydrogen_is": "one H on metal and a hydroxyl", "hydrogen": [{"nearest_O_Å": 2.456, "its_metals": "In at 1.79 Å (4 O)", "other_H_Å": 1.76, "Bader_charge_e": -0.43}, {"nearest_O_Å": 0.981, "next_O_Å": 2.49, "between_those_O_Å": 2.88, "nearest_O's_metals": "Zn at 2.09 Å (5 O), In at 2.14 Å (6 O), In at 2.19 Å (6 O)", "other_H_Å": 1.76, "Bader_charge_e": 0.6}]}, "end_over_the_start_eV": {"r²SCAN": -0.08, "HSE06": -0.1, "DD-PBE0": -0.09, "HISS": 0.04, "HSE06, relaxed": -0.13}, "barrier_eV": {"r²SCAN": 0.24, "HSE06": 0.34, "DD-PBE0": 0.36, "HISS": 0.54, "HSE06, relaxed": 0.32}, "barrier's_range_across_methods": {"eV": 0.3, "percent_of_their_mean": 84}, "zero-point_change_eV": -0.05, "rates": {"100 °C": {"prefactor_THz": 20.0, "log10_of_the_rate_per_second": {"r²SCAN": 10.1, "HSE06": 8.7, "DD-PBE0": 8.5, "HISS": 6.0, "HSE06, relaxed": 9.0}, "range_in_decades": 4.1, "H's_rate_over_D's": 2.2}, "250 °C": {"prefactor_THz": 10.0, "log10_of_the_rate_per_second": {"r²SCAN": 10.7, "HSE06": 9.7, "DD-PBE0": 9.6, "HISS": 7.8, "HSE06, relaxed": 9.9}, "range_in_decades": 2.9, "H's_rate_over_D's": 2.0}, "400 °C": {"prefactor_THz": 6.8, "log10_of_the_rate_per_second": {"r²SCAN": 11.0, "HSE06": 10.3, "DD-PBE0": 10.2, "HISS": 8.8, "HSE06, relaxed": 10.4}, "range_in_decades": 2.3, "H's_rate_over_D's": 1.8}}}, {"hop": "from H₂ to one H on metal and a hydroxyl", "saddles_on_the_way": 1, "H_moves_Å": [2.52, 1.51], "film's_change": {"furthest_move": "In by 0.83 Å", "move_over_0.5_Å": "1 In", "bonds_broken": "1 In–O", "bonds_made": "1 In–O"}, "saddle": {"its_unstable_mode_moves_most": "H", "hydrogen": [{"nearest_O_Å": 1.688, "its_metals": "In at 2.25 Å (4 O)", "other_H_Å": 0.799, "Bader_charge_e": 0.19}, {"nearest_O_Å": 2.401, "its_metals": "In at 2.14 Å (4 O)", "other_H_Å": 0.799, "Bader_charge_e": -0.2}], "atoms_within_3.5_Å_of_the_moving_H_xyz": "H 0.00 0.00 0.00; H 0.61 -0.32 0.40; O -1.22 0.74 -0.90; In 1.86 1.13 -0.58; O -1.15 -1.29 1.71; Zn -0.88 0.41 2.45; Ga -0.60 -2.59 0.51; O 2.38 -0.72 -1.42; O 1.24 2.52 0.69; O -1.18 -2.42 -1.22; In -2.05 -0.67 -2.14; In -2.80 1.33 0.29; O -1.64 2.11 1.89; O 1.17 -3.08 0.38; O 0.86 0.93 3.09", "imaginary_wavenumber_cm⁻¹": 130}, "end": {"hydrogen_is": "one H on metal and a hydroxyl", "hydrogen": [{"nearest_O_Å": 0.988, "next_O_Å": 2.75, "between_those_O_Å": 3.3, "nearest_O's_metals": "In at 2.11 Å (5 O), In at 2.13 Å (5 O)", "other_H_Å": 1.459, "Bader_charge_e": 0.56}, {"nearest_O_Å": 2.446, "its_metals": "In at 1.80 Å (4 O)", "other_H_Å": 1.459, "Bader_charge_e": -0.43}]}, "end_over_the_start_eV": {"r²SCAN": -0.23, "HSE06": -0.34, "DD-PBE0": -0.34, "HISS": -0.31, "HSE06, relaxed": -0.35}, "barrier_eV": {"r²SCAN": 0.4, "HSE06": 0.37, "DD-PBE0": 0.38, "HISS": 0.41, "HSE06, relaxed": 0.37}, "barrier's_range_across_methods": {"eV": 0.03, "percent_of_their_mean": 9}, "zero-point_change_eV": 0.01, "rates": {"100 °C": {"prefactor_THz": 1.8, "log10_of_the_rate_per_second": {"r²SCAN": 6.9, "HSE06": 7.2, "DD-PBE0": 7.1, "HISS": 6.7, "HSE06, relaxed": 7.2}, "range_in_decades": 0.5, "H's_rate_over_D's": 1.3}, "250 °C": {"prefactor_THz": 1.8, "log10_of_the_rate_per_second": {"r²SCAN": 8.4, "HSE06": 8.6, "DD-PBE0": 8.6, "HISS": 8.3, "HSE06, relaxed": 8.6}, "range_in_decades": 0.3, "H's_rate_over_D's": 1.3}, "400 °C": {"prefactor_THz": 1.7, "log10_of_the_rate_per_second": {"r²SCAN": 9.3, "HSE06": 9.4, "DD-PBE0": 9.4, "HISS": 9.2, "HSE06, relaxed": 9.4}, "range_in_decades": 0.3, "H's_rate_over_D's": 1.3}}}, {"hop": "H₂ moves to another place", "saddles_on_the_way": 1, "H_moves_Å": [3.24, 1.86], "film's_change": {"furthest_move": "O by 0.72 Å", "move_over_0.5_Å": "1 O", "bonds_broken": "1 Zn–O"}, "saddle": {"its_unstable_mode_moves_most": "H", "hydrogen": [{"nearest_O_Å": 1.952, "other_H_Å": 0.749, "Bader_charge_e": 0.03}, {"nearest_O_Å": 2.101, "other_H_Å": 0.749, "Bader_charge_e": -0.07}], "atoms_within_3.5_Å_of_the_moving_H_xyz": "H 0.00 0.00 0.00; H -0.18 0.33 -0.65; O 0.78 -0.52 1.71; Zn -0.19 -2.09 1.21; O -1.52 -2.00 -0.30; Zn -0.71 -1.37 -2.04; O 1.34 2.14 -0.39; In 2.19 0.91 1.19; O -1.42 0.36 -2.34; Zn 2.00 1.28 -1.94; In -0.56 0.42 2.99; O 3.05 0.02 -0.82; In -1.86 2.18 -1.47; O 0.90 -3.15 -0.12", "imaginary_wavenumber_cm⁻¹": 296}, "end": {"hydrogen_is": "H₂", "hydrogen": [{"nearest_O_Å": 2.343, "its_metals": "Zn at 2.13 Å (4 O)", "other_H_Å": 0.748, "Bader_charge_e": -0.01}, {"nearest_O_Å": 2.327, "its_metals": "Zn at 2.11 Å (4 O)", "other_H_Å": 0.748, "Bader_charge_e": 0.0}]}, "end_over_the_start_eV": {"r²SCAN": 0.33, "HSE06": 0.27, "DD-PBE0": 0.27, "HISS": 0.23, "HSE06, relaxed": 0.24}, "barrier_eV": {"r²SCAN": 0.5, "HSE06": 0.47, "DD-PBE0": 0.48, "HISS": 0.48, "HSE06, relaxed": 0.45}, "barrier's_range_across_methods": {"eV": 0.05, "percent_of_their_mean": 10}, "zero-point_change_eV": 0.0, "rates": {"100 °C": {"prefactor_THz": 7.6, "log10_of_the_rate_per_second": {"r²SCAN": 6.1, "HSE06": 6.5, "DD-PBE0": 6.5, "HISS": 6.4, "HSE06, relaxed": 6.8}, "range_in_decades": 0.7, "H's_rate_over_D's": 1.4}, "250 °C": {"prefactor_THz": 7.9, "log10_of_the_rate_per_second": {"r²SCAN": 8.1, "HSE06": 8.3, "DD-PBE0": 8.3, "HISS": 8.3, "HSE06, relaxed": 8.5}, "range_in_decades": 0.5, "H's_rate_over_D's": 1.4}, "400 °C": {"prefactor_THz": 8.1, "log10_of_the_rate_per_second": {"r²SCAN": 9.1, "HSE06": 9.4, "DD-PBE0": 9.3, "HISS": 9.3, "HSE06, relaxed": 9.5}, "range_in_decades": 0.4, "H's_rate_over_D's": 1.4}}}]}], "note_on_the_runs": "A run of rough relaxations has up to four, with the time of all and the steps of the longest.", "run_times": ["rough r²SCAN relaxations of a search, in our DFT code, 9 runs (170 atoms): 112 to 485 s each on 8 vCPUs (AMD EPYC, Intel Xeon).", "rough r²SCAN bands, with their saddles and descents, in our DFT code, 24 runs (170 atoms): 298 to 3,143 s each on 8 vCPUs (AMD EPYC, Intel Xeon).", "r²SCAN saddle search and single point, in our DFT code, 3 runs (170 atoms): 250 to 296 s each on 8 vCPUs (AMD EPYC).", "single points in HSE06, DD-PBE0, HISS, with the search for lower states, in our DFT code, 6 runs (170 atoms): 40 to 61 s each on one H200.", "HSE06 saddle search and single point, in our DFT code (170 atoms): 50 s on one H100.", "r²SCAN relaxation and single point, in our DFT code, 3 runs (170 atoms): 247 to 277 s each on 8 vCPUs (AMD EPYC).", "HSE06 relaxation and single point, in our DFT code, 2 runs (170 atoms): 27 to 32 s each on one H200.", "the whole cell's rough r²SCAN force constants, by finite differences, in our DFT code (170 atoms): 188 s on one H100.", "the whole cell's rough r²SCAN force constants, by finite differences, in our DFT code, 3 runs (170 atoms): 179 to 235 s each on one H200.", "HSE06 saddle search and single point, in our DFT code, 2 runs (170 atoms): 35 to 66 s each on one H200.", "HSE06 relaxation and single point, in our DFT code (170 atoms): 25 s on one H100."]}